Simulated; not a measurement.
{"title": "Ordered monolayers of R–Si(OH)₃ (R = pentafluorophenyl) on hydroxylated α-Al₂O₃(0001), with 15.3 bridging OH per nm²", "method": "Plane-wave PAW DFT in VASP 6.6.1, at 0 K with no vibrations. rev-vdW-DF2 relaxed the structures, and r²SCAN+rVV10, optB88-vdW and BEEF-vdW are single points on those. The three vdW-DFs use VASP's recommended PAW datasets at 500 eV, and r²SCAN+rVV10 harder ones at 600 eV. The single points have real-space projectors, a dipole correction and on a metal a finer mesh of k-points than the relaxations. Smearing is Gaussian, of 0.15 eV on a metal and otherwise 0.03, and energies are extrapolated to none. At each density, rigid molecules with extended chains were packed from random starts, the learned potential PET-MAD-S with D3 relaxed and varied the best of those, and DFT relaxed the lowest few. The free molecule is the lowest of up to four conformers, with its chain extended.", "known_errors": "This kind of calculation missed our marks against measured monolayers, each of which was compared at its measured density, or else at the one with the lowest energy per molecule. For 33 layers the change of work function was off by 0.5 to 0.6 eV (69 to 87%, by the functional), mostly too negative, which is about as poor as guessing one value. Only 8 of those were measured from a clean face, and there rev-vdW-DF2 was off by 0.4 eV (56%). The tilts of 22 were off by 23° (109%), mostly too large. The thicknesses of 13 were off by 18%, and the densities of 18 by 19%, both mostly too small. The energies are unchecked. A second, harder search of 55 random layers found a packing over 0.1 eV lower for 3 of them, by up to 0.3 eV (16%). It moved their changes of work function, which depend strongly on the packing, by about 0.14 eV (12%) on average, and by up to 1.6 eV. Finer k-points moved 16 layers' energies by at most 0.02 eV (0.3% on average). The layer is a perfect crystal with at most three molecules in its cell, on a flat face. So small a cell can space the heads unevenly, which overstates a layer's crowding. A real layer has disordered chains, domains and pinholes, and may rebuild the face, as thiolates do on Cu, Ag and Au by binding adatoms. The search started from the stated form of the head, with acidic protons free to move, so another form may be lower. No barrier to forming the layer, or to its falling apart, was calculated. The energies leave out the entropy that a gas loses on binding, and any solvent, so they don't by themselves say which density forms. Its silanols aren't condensed with each other, as a real silane layer's partly are.", "face": {"name": "hydroxylated α-Al₂O₃(0001), with 15.3 bridging OH per nm²", "made": "The slab was cut from the bulk crystal, with 4 Al–O₃–Al layers, of which the lowest is held. Each outer Al was replaced by three H. Its back is bare and relaxed. It keeps the lattice constants of r²SCAN+rVV10, and was relaxed again in each layer's own cell."}, "molecule": {"formula": "C₆H₃F₅O₃Si", "smiles": "O[Si](O)(O)c1c(F)c(F)c(F)c(F)c1F", "R": "pentafluorophenyl"}, "equation": "O–H* + R–Si(OH)₃ → O–Si(OH)₂R* + H₂O", "notation": "* marks what is on the face, and a negative energy is downhill from the clean face and the gas. A tilt is from the face's normal, and the thickness runs from the clean face's highest atom to each molecule's highest, both other than H, and is averaged over the cell's molecules. The change of work function is that of the vacuum level over the face, against that under the slab. It leaves out band bending.", "layers": [{"molecules_per_nm²": 3.41, "area_per_molecule_Å²": 29.3, "molecules_in_the_cell": 2, "k_points": "2×4", "energy_of_the_equation_per_molecule_eV": {"rev-vdW-DF2": -0.32, "r²SCAN+rVV10": -0.44, "optB88-vdW": -0.61, "BEEF-vdW": 0.18}, "energy_per_area_in_rev-vdW-DF2_eV_per_nm²": -1.1, "change_of_work_function_eV": {"rev-vdW-DF2": 1.84, "r²SCAN+rVV10": 1.87, "optB88-vdW": 1.85, "BEEF-vdW": 1.89}, "tilt_of_each_tail_degrees": [35, 31], "thickness_Å": 6.9, "each_molecule's_bonds_to_the_face_Å": ["Si–O 1.63", "Si–O 1.64"], "packings_relaxed_with_the_potential": 80, "DFT's_other_packings_above_it_eV_per_molecule": [0.0, 0.06]}, {"molecules_per_nm²": 2.56, "area_per_molecule_Å²": 39.1, "molecules_in_the_cell": 1, "k_points": "2×4", "energy_of_the_equation_per_molecule_eV": {"rev-vdW-DF2": -0.58, "r²SCAN+rVV10": -0.66, "optB88-vdW": -0.85, "BEEF-vdW": -0.1}, "energy_per_area_in_rev-vdW-DF2_eV_per_nm²": -1.5, "change_of_work_function_eV": {"rev-vdW-DF2": 2.11, "r²SCAN+rVV10": 2.16, "optB88-vdW": 2.13, "BEEF-vdW": 2.16}, "tilt_of_each_tail_degrees": [50], "thickness_Å": 6.0, "each_molecule's_bonds_to_the_face_Å": ["Si–O 1.66"], "packings_relaxed_with_the_potential": 80, "DFT's_other_packings_above_it_eV_per_molecule": [0.04, 0.06]}], "between_the_densities": {"molecules_per_nm²_with_the_lowest_energy_per_molecule": {"rev-vdW-DF2": 2.56, "r²SCAN+rVV10": 2.56, "optB88-vdW": 2.56, "BEEF-vdW": 2.56}, "one_density_is_within_0.05_eV_of_the_lowest_in_every_method": true, "energy_of_each_added_molecule_eV": {"from 2.56 to 3.41 per nm²": {"rev-vdW-DF2": 0.5, "r²SCAN+rVV10": 0.2, "optB88-vdW": 0.1, "BEEF-vdW": 1.0}}, "note": "An added molecule's energy is a small difference between two layers, which magnifies their errors several times."}, "structure_of_one_layer": {"molecules_per_nm²": 2.56, "cell_Å": [[2.695, 7.779, 0.0], [-4.491, 1.556, 0.0], [0.0, 0.0, 36.0]], "atoms_Å": ["Al -4.49 1.56 1.00 held", "O -1.57 0.59 1.14 held", "O -0.62 3.01 1.14 held", "O -3.19 2.62 1.14 held", "Al -3.59 4.15 2.00 held", "Al -1.80 2.07 2.30", "O 0.61 4.05 3.29", "O -0.22 1.62 3.31", "O -2.20 3.66 3.30", "Al -4.49 1.55 4.19", "Al 0.90 2.59 4.64", "O -0.62 3.24 5.49", "O -3.37 2.49 5.52", "O -2.29 5.16 5.48", "Al -1.78 2.10 6.41", "Al -0.93 4.70 6.77", "O -2.07 3.56 7.58", "H -2.24 3.50 8.55", "O -3.09 1.13 7.97", "O -0.37 1.60 7.57", "H 0.34 2.29 7.59", "Al -0.90 4.67 1.00 held", "O -2.47 5.26 1.14 held", "O -1.52 7.68 1.14 held", "O 0.40 5.74 1.14 held", "Al 0.00 7.26 2.00 held", "Al 1.80 5.19 2.30", "O -0.28 8.71 3.30", "O -1.11 6.30 3.30", "O 1.40 6.78 3.31", "Al -0.90 4.67 4.17", "Al 0.00 7.26 4.65", "O -1.51 7.90 5.53", "O 0.21 5.63 5.49", "O 1.29 8.27 5.53", "Al -2.71 6.74 6.45", "Al 0.02 -0.02 6.79", "O 1.48 6.70 7.60", "H 1.65 6.52 8.54", "O 0.61 4.18 7.62", "H 0.74 4.41 8.56", "O -1.34 6.22 7.67", "H -0.57 6.83 7.71", "Si -2.80 1.25 9.60", "O -3.06 2.80 10.13", "O -1.21 0.95 9.81", "C -3.66 0.03 10.79", "C -4.49 0.40 11.86", "F -4.77 1.70 12.13", "C -5.06 -0.52 12.75", "F -5.89 -0.10 13.73", "C -4.76 -1.88 12.64", "F -5.28 -2.76 13.50", "C -3.87 -2.29 11.65", "F -3.47 -3.57 11.58", "C -3.35 -1.34 10.78", "F -2.41 -1.82 9.91", "H -3.99 2.99 10.39", "H -0.77 1.24 8.92"]}, "run_times": ["rev-vdW-DF2 relaxation of a molecule in VASP, with the learned potential PET-MAD-S choosing the steps, 2 runs (18 atoms): 973 to 1,180 s each on 32 vCPUs (AMD EPYC).", "single points of a molecule in VASP, in rev-vdW-DF2, optB88-vdW, BEEF-vdW (18 atoms): 1,552 s on 32 vCPUs (AMD EPYC).", "single points of a molecule in VASP, in r²SCAN+rVV10 (18 atoms): 356 s on 32 vCPUs (AMD EPYC).", "single points of a molecule in VASP, in rev-vdW-DF2, optB88-vdW (18 atoms): 1,046 s on 32 vCPUs (AMD EPYC).", "rev-vdW-DF2 relaxation of a molecule in VASP, with the learned potential PET-MAD-S choosing the steps (3 atoms): 206 s on 8 vCPUs (AMD EPYC).", "single points of a molecule in VASP, in rev-vdW-DF2, optB88-vdW, BEEF-vdW (3 atoms): 410 s on 8 vCPUs (AMD EPYC).", "single points of a molecule in VASP, in r²SCAN+rVV10 (3 atoms): 295 s on 8 vCPUs (AMD EPYC).", "search over packings with the learned potential PET-MAD-S and D3 (96 atoms): 416 s on 32 vCPUs (Intel Xeon).", "rev-vdW-DF2 relaxation in VASP, with the learned potential PET-MAD-S choosing the steps, 9 runs (59 to 96 atoms): 501 to 1,012 s each on 32 vCPUs (AMD EPYC).", "single points in VASP, in rev-vdW-DF2, optB88-vdW, BEEF-vdW, 3 runs (59 to 96 atoms): 641 to 1,121 s each on 32 vCPUs (AMD EPYC, Intel Xeon).", "single points in VASP, in r²SCAN+rVV10, 4 runs (44 to 96 atoms): 678 to 1,264 s each on 32 vCPUs (AMD EPYC).", "single points in VASP, in rev-vdW-DF2, with spin, 2 runs (59 to 96 atoms): 293 to 607 s each on 32 vCPUs (AMD EPYC, Intel Xeon).", "search over packings with the learned potential PET-MAD-S and D3 (59 atoms): 289 s on 16 vCPUs (Intel Xeon).", "rev-vdW-DF2 relaxation in VASP, with the learned potential PET-MAD-S choosing the steps, 2 runs (44 atoms): 631 to 816 s each on 16 vCPUs (AMD EPYC).", "single points in VASP, in rev-vdW-DF2, optB88-vdW, BEEF-vdW (44 atoms): 542 s on 16 vCPUs (AMD EPYC)."]}